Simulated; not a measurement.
{"material": "Pnma BaCl₂(001) on R-3c Ga₂O₃(10-11)", "family": "junctions of semiconductors and insulators", "design": {"substrate": "Ga2O3 R-3c", "film": "BaCl2", "fit": 1}, "method": "One abrupt interface between two stoichiometric slabs in vacuum, at 0 K, with the film strained to the substrate. Indices are on the axes of each space group's standard setting. Each crystal was relaxed beforehand in r²SCAN+rVV10 in VASP. The learned potential PET-MAD ranked its faces and endings, and with D3 chose the arrangement, and but for magnetic metals and some other magnets set the film's thinning and inner displacements and each slab's far face, which DFT holds as they are. r²SCAN+rVV10 in our DFT code (PAW, 480 eV, dipole correction) relaxed up to 6 Å on each side of the interface, and the same atoms of each slab alone, for up to three pairs of endings. The values are those of the pair with the highest work of separation less the cost of its two cuts, which is the potential's less what the bare slabs gain in DFT. Band edges are those of the unstrained bulk crystals in HSE06, plus any spin–orbit shift from r²SCAN in VASP, lined up by the atoms' potentials in each slab's middle, and followed to the interface along any field there.", "check_against_measurements": {"summary": "The valence offsets were compared with published measurements on 103 pairs, whatever face was measured, and the conduction offsets on 40, many of them derived from measured gaps. They were 0.91 and 0.93 eV off (root mean square). Half of the valence offsets were within 0.38 eV, but 19 missed by over 1 eV, and the worst by 3.9 eV. Sorted afterwards, those with a face that is said to be made neutral by a partly filled plane, or with a warning of a field, did no better than predicting no change, and those with a gap of over 6 eV were about 1.2 eV off. The work and the dipole are unchecked. About a fifth of the library was added after this comparison: most of its magnets, ordered alloys and semimetals, every crystal of over 24 atoms, and those with Pr, Nd or a noble gas.", "properties": {"valence offset": {"bar": "missed, with a mean error in a change of 0.92 eV, against a bar of 0.35 and 1.76 for predicting no change", "least_change_taken_as_resolved": "0.95 eV"}, "conduction offset": {"bar": "missed, with a mean error in a change of 0.70 eV, against a bar of 0.35 and 1.42 for predicting no change", "least_change_taken_as_resolved": "0.95 eV"}}}, "known_limit": "Our DFT code often warns that a k-mesh, which is shifted off Γ, lacks the crystal's symmetry. For 107 bulk crystals with that warning, the HSE06 gaps were within 0.1 eV of VASP's. Its effect on the slabs is untested.", "warnings": ["Nothing tests how far the two crystals would react in time, or whether this interface could be grown. Other faces, endings or oxygen contents can give very different values."], "substrate": {"formula": "Ga2O3", "space_group": "R-3c", "lattice_lengths_A": [4.985, 4.985, 13.421], "face": "(10-11)", "cells_in_the_ending": 1, "outer_planes_before_relaxing": "O, Ga at 0.4 Å, O at 0.8 Å, Ga at 1.2 Å", "on_the_relaxed_bare_face": "each element's outermost atom lies at a depth of 0.0 Å for O and 0.7 Å for Ga", "hse06_gap_eV": 4.63, "r2scan_rvv10_gap_without_spin_orbit_coupling_eV": 3.53, "spin_orbit_coupling_included": true, "bare_ionisation_energy_eV": 9.11, "bare_electron_affinity_eV": 4.48}, "film": {"formula": "BaCl2", "space_group": "Pnma", "lattice_lengths_A": [7.823, 4.708, 9.422], "face": "(001)", "cells_in_the_ending": 1, "outer_planes_before_relaxing": "Cl, Ba at 0.5 Å, Cl at 1.0 Å, Cl at 2.3 Å", "on_the_relaxed_bare_face": "each element's outermost atom lies at a depth of 0.0 Å for Cl and 0.7 Å for Ba", "note": "The lattice lengths are the unstrained crystal's, and the bare levels the strained film's.", "hse06_gap_eV": 6.25, "r2scan_rvv10_gap_without_spin_orbit_coupling_eV": 5.46, "spin_orbit_coupling_included": true, "bare_ionisation_energy_eV": 7.32, "bare_electron_affinity_eV": 1.07}, "fit": "2 cells of BaCl₂(001) on 3 of Ga₂O₃(10-11), with [110] along [2-31-1], in 70.3 Å² and 183 atoms; the film is strained by −0.2% and −4.4% in the plane and +2.1% along its normal", "values": {"valence_offset_eV": 0.78, "conduction_offset_eV": 2.4, "work_of_separation_J_per_m2": 0.62, "shortest_distance_across_A": 2.31, "interface_dipole_eV": -1.02, "alignment": "staggered (type II), with the lower conduction edge in Ga₂O₃ and the higher valence edge in BaCl₂"}, "standard_errors": {}, "definitions": {"valence_offset_eV": "The film's valence edge less the substrate's.", "conduction_offset_eV": "The film's conduction edge less the substrate's.", "work_of_separation_J_per_m2": "The energy to part the interface into two relaxed slabs, with the film still strained.", "shortest_distance_across_A": "The shortest distance between an atom of the substrate and one of the film.", "interface_dipole_eV": "How far joining raises the film's levels against the substrate's, from where a common vacuum level puts them."}, "search": ["the learned potential PET-MAD, with D3's dispersion, relaxed 32 placings, and has a work of separation of 0.64 J/m² for this one", "Ga₂O₃ ends, before relaxing and in one cell of its face, in O, Ga at 0.4 Å, O at 0.8 Å, Ga at 1.2 Å", "BaCl₂ ends, before relaxing and in one cell of its face, in Cl, Ba at 0.5 Å, Cl at 1.0 Å, Cl at 2.3 Å"], "other_endings": [], "bonding": "shortest distance across 2.31 Å (Cl–Ga, the film's atom first); contacts within 1.17 times their covalent radii and 0.7 Å of both atoms' shortest: Cl–Ga 2.8 per nm² at 2.31–2.36 Å, Ba–O 5.7 per nm² at 2.61–2.99 Å", "structure": {"cell_A": [[-7.478, -4.7, 0.0], [7.478, -4.7, 0.0], [0.0, 0.0, 51.2]], "symbols": "O Ga O Ga O O Ga O Ga O O Ga O Ga O O Ga O Ga O O Ga O Ga O O Ga O Ga O O Ga O Ga O O Ga O Ga O O Ga O Ga O O Ga O Ga O O Ga O Ga O O Ga O Ga O O Ga O Ga O O Ga O Ga O O Ga O Ga O O Ga O Ga O O Ga O Ga O O Ga O Ga O O Ga O Ga O O Ga O Ga O O Ga O Ga O O Ga O Ga O O Ga O Ga O O Ga O Ga O O Ga O Ga O O Ga O Ga O O Ga O Ga O Cl Ba Cl Cl Ba Cl Cl Ba Cl Cl Ba Cl Cl Ba Cl Cl Ba Cl Cl Ba Cl Cl Ba Cl Cl Ba Cl Cl Ba Cl Cl Ba Cl Cl Ba Cl Cl Ba Cl Cl Ba Cl Cl Ba Cl Cl Ba Cl", "substrate_atoms": 135, "positions_from_the_learned_potential_A": [[6.02, -4.87, 6.84], [0.05, -0.77, 7.58], [3.79, -6.83, 7.69], [0.3, -3.73, 8.05], [-1.53, -3.97, 8.33], [-0.79, -1.55, 9.15], [-2.47, -2.38, 9.25], [1.09, -3.75, 9.81], [-0.0, -0.41, 10.4], [4.25, -5.82, 10.59], [-1.72, -3.38, 11.05], [0.01, -4.1, 11.41], [-1.01, -0.76, 11.93], [-2.49, -2.12, 12.3], [0.76, -2.86, 12.68], [4.23, -5.07, 13.12], [0.0, -1.12, 13.49], [-1.51, -2.46, 13.93], [0.0, -3.81, 14.36], [1.74, -4.55, 14.73], [0.76, -2.06, 15.17], [-2.49, -2.81, 15.55], [-0.98, -4.15, 15.98], [0.0, -0.8, 16.41], [-1.74, -1.54, 16.79], [1.74, -3.75, 17.23], [0.0, -4.49, 17.6], [3.47, -5.84, 18.04], [-2.49, -2.48, 18.47], [-0.76, -3.23, 18.84], [5.74, -5.44, 19.28], [0.01, -1.48, 19.67], [-3.49, -2.82, 20.08], [-0.03, -4.2, 20.53], [3.25, -4.93, 20.86], [-0.74, -2.47, 21.39], [-2.5, -3.11, 21.67], [1.01, -4.57, 22.13], [0.08, -1.24, 22.71], [4.2, -6.62, 22.94], [-1.48, -4.27, 23.57], [5.07, -4.96, 23.64], [-1.08, -1.59, 24.31], [-2.22, -3.03, 24.76], [1.39, -3.48, 25.24], [-3.95, -4.87, 6.84], [-2.44, -5.47, 7.58], [1.29, -2.14, 7.69], [5.28, -3.73, 8.05], [3.45, -3.97, 8.33], [-3.28, -6.25, 9.15], [2.52, -2.38, 9.25], [-1.4, -8.45, 9.81], [-2.5, -5.11, 10.4], [1.75, -1.12, 10.59], [3.27, -3.38, 11.05], [4.99, -4.1, 11.41], [-3.5, -5.46, 11.93], [2.49, -2.12, 12.3], [-1.74, -7.56, 12.68], [-5.74, -5.07, 13.12], [-2.49, -5.82, 13.49], [3.47, -2.46, 13.93], [4.99, -3.81, 14.36], [6.72, -4.55, 14.73], [-1.74, -6.76, 15.17], [2.49, -2.81, 15.55], [4.01, -4.15, 15.98], [-2.49, -5.49, 16.41], [-4.23, -6.24, 16.79], [-0.76, -8.45, 17.23], [4.99, -4.49, 17.6], [0.98, -1.14, 18.04], [2.49, -2.48, 18.47], [4.23, -3.23, 18.84], [-4.23, -5.44, 19.28], [-2.5, -6.18, 19.66], [1.49, -2.84, 20.05], [4.97, -4.2, 20.51], [-6.66, -4.93, 20.95], [-3.25, -7.16, 21.38], [2.48, -3.24, 21.6], [6.08, -4.64, 22.07], [-2.44, -5.88, 22.64], [1.72, -2.1, 22.89], [3.27, -4.33, 23.4], [-4.71, -4.43, 23.9], [-3.63, -5.98, 24.22], [2.84, -2.79, 24.34], [5.44, -3.59, 24.74], [1.04, -4.87, 6.84], [2.55, -5.47, 7.58], [-1.2, -6.83, 7.69], [-4.69, -3.73, 8.05], [0.96, -8.67, 8.33], [1.71, -6.25, 9.15], [0.03, -7.08, 9.25], [-3.9, -3.75, 9.81], [2.49, -5.11, 10.4], [-0.74, -5.82, 10.59], [0.78, -8.08, 11.05], [-4.98, -4.1, 11.41], [1.49, -5.46, 11.93], [0.0, -6.82, 12.3], [-4.23, -2.86, 12.68], [-0.76, -5.07, 13.12], [2.49, -5.82, 13.49], [0.98, -7.16, 13.93], [-4.99, -3.81, 14.36], [-3.25, -4.55, 14.73], [3.25, -6.76, 15.17], [0.0, -7.5, 15.55], [-5.97, -4.15, 15.98], [2.49, -5.49, 16.41], [0.76, -6.24, 16.79], [-3.25, -3.75, 17.23], [-4.99, -4.49, 17.6], [-1.51, -5.84, 18.04], [0.0, -7.18, 18.47], [1.74, -7.93, 18.84], [0.76, -5.44, 19.28], [2.49, -6.18, 19.64], [-1.01, -7.54, 20.04], [-4.95, -4.18, 20.53], [-1.75, -4.92, 20.93], [1.72, -7.19, 21.4], [-0.03, -7.92, 21.58], [-3.91, -4.43, 22.18], [2.4, -5.95, 22.67], [-0.81, -6.79, 22.83], [-6.59, -4.33, 23.77], [0.36, -4.48, 23.93], [1.16, -6.18, 24.29], [-0.32, -7.65, 24.45], [-4.0, -3.27, 25.16], [-4.34, -3.7, 44.36], [4.86, -6.05, 43.62], [0.42, -1.35, 43.51], [5.73, -3.7, 41.93], [1.25, -8.4, 41.63], [3.3, -6.05, 40.94], [-0.43, -1.34, 39.55], [4.97, -3.69, 38.98], [-5.54, -3.69, 38.51], [4.18, -6.05, 37.17], [1.15, -1.35, 36.7], [-0.93, -8.4, 36.15], [-4.66, -3.7, 34.72], [4.89, -6.05, 34.17], [0.44, -1.35, 33.7], [5.68, -3.69, 32.36], [1.23, -8.39, 31.89], [3.33, -6.01, 31.38], [-0.34, -1.34, 30.04], [4.96, -3.57, 29.38], [-5.37, -3.6, 28.91], [5.03, -5.91, 27.39], [0.76, -1.49, 27.07], [-0.14, -7.82, 26.77], [3.14, -3.7, 44.36], [-2.62, -6.05, 43.62], [0.42, -6.05, 43.51], [-1.75, -3.7, 41.93], [1.25, -3.7, 41.63], [-4.18, -6.05, 40.94], [-0.43, -6.04, 39.55], [-2.51, -3.69, 38.98], [1.94, -3.69, 38.51], [-3.3, -6.05, 37.17], [1.15, -6.05, 36.7], [-0.93, -3.7, 36.15], [2.81, -3.7, 34.72], [-2.59, -6.05, 34.17], [0.44, -6.05, 33.7], [-1.79, -3.69, 32.36], [1.23, -3.69, 31.89], [-4.17, -6.06, 31.35], [-0.46, -6.08, 30.05], [-2.48, -3.84, 29.36], [1.88, -3.85, 28.86], [-3.64, -6.24, 27.41], [2.15, -5.96, 26.68], [-1.11, -4.1, 26.57]], "relaxed_positions_A": [[6.02, -4.87, 6.84], [0.05, -0.77, 7.58], [3.79, -6.83, 7.69], [0.3, -3.73, 8.05], [-1.53, -3.97, 8.33], [-0.79, -1.55, 9.15], [-2.47, -2.38, 9.25], [1.09, -3.75, 9.81], [-0.0, -0.41, 10.4], [4.25, -5.82, 10.59], [-1.72, -3.38, 11.05], [0.01, -4.1, 11.41], [-1.01, -0.76, 11.93], [-2.49, -2.12, 12.3], [0.76, -2.86, 12.68], [4.23, -5.07, 13.12], [0.0, -1.12, 13.49], [-1.51, -2.46, 13.93], [0.0, -3.81, 14.36], [1.74, -4.55, 14.73], [0.76, -2.06, 15.17], [-2.49, -2.81, 15.55], [-0.98, -4.15, 15.98], [0.0, -0.8, 16.41], [-1.74, -1.54, 16.79], [1.74, -3.75, 17.23], [0.0, -4.49, 17.6], [3.47, -5.84, 18.04], [-2.49, -2.48, 18.47], [-0.76, -3.23, 18.84], [5.74, -5.44, 19.28], [0.01, -1.48, 19.68], [-3.48, -2.82, 20.07], [-0.03, -4.2, 20.54], [3.25, -4.92, 20.85], [-0.74, -2.46, 21.38], [-2.5, -3.11, 21.68], [1.0, -4.56, 22.13], [0.08, -1.24, 22.72], [4.18, -6.61, 22.92], [-1.48, -4.26, 23.55], [5.06, -4.97, 23.62], [-1.09, -1.6, 24.3], [-2.22, -3.04, 24.78], [1.4, -3.48, 25.23], [-3.95, -4.87, 6.84], [-2.44, -5.47, 7.58], [1.29, -2.14, 7.69], [5.28, -3.73, 8.05], [3.45, -3.97, 8.33], [-3.28, -6.25, 9.15], [2.52, -2.38, 9.25], [-1.4, -8.45, 9.81], [-2.5, -5.11, 10.4], [1.75, -1.12, 10.59], [3.27, -3.38, 11.05], [4.99, -4.1, 11.41], [-3.5, -5.46, 11.93], [2.49, -2.12, 12.3], [-1.74, -7.56, 12.68], [-5.74, -5.07, 13.12], [-2.49, -5.82, 13.49], [3.47, -2.46, 13.93], [4.99, -3.81, 14.36], [6.72, -4.55, 14.73], [-1.74, -6.76, 15.17], [2.49, -2.81, 15.55], [4.01, -4.15, 15.98], [-2.49, -5.49, 16.41], [-4.23, -6.24, 16.79], [-0.76, -8.45, 17.23], [4.99, -4.49, 17.6], [0.98, -1.14, 18.04], [2.49, -2.48, 18.47], [4.23, -3.23, 18.84], [-4.23, -5.44, 19.28], [-2.5, -6.18, 19.67], [1.49, -2.83, 20.05], [4.97, -4.19, 20.51], [-6.66, -4.93, 20.94], [-3.25, -7.15, 21.37], [2.48, -3.24, 21.61], [6.07, -4.64, 22.06], [-2.44, -5.88, 22.64], [1.73, -2.09, 22.9], [3.26, -4.31, 23.37], [-4.72, -4.43, 23.89], [-3.63, -5.97, 24.21], [2.87, -2.79, 24.36], [5.41, -3.58, 24.71], [1.04, -4.87, 6.84], [2.55, -5.47, 7.58], [-1.2, -6.83, 7.69], [-4.69, -3.73, 8.05], [0.96, -8.67, 8.33], [1.71, -6.25, 9.15], [0.03, -7.08, 9.25], [-3.9, -3.75, 9.81], [2.49, -5.11, 10.4], [-0.74, -5.82, 10.59], [0.78, -8.08, 11.05], [-4.98, -4.1, 11.41], [1.49, -5.46, 11.93], [0.0, -6.82, 12.3], [-4.23, -2.86, 12.68], [-0.76, -5.07, 13.12], [2.49, -5.82, 13.49], [0.98, -7.16, 13.93], [-4.99, -3.81, 14.36], [-3.25, -4.55, 14.73], [3.25, -6.76, 15.17], [0.0, -7.5, 15.55], [-5.97, -4.15, 15.98], [2.49, -5.49, 16.41], [0.76, -6.24, 16.79], [-3.25, -3.75, 17.23], [-4.99, -4.49, 17.6], [-1.51, -5.84, 18.04], [0.0, -7.18, 18.47], [1.74, -7.93, 18.84], [0.76, -5.44, 19.28], [2.49, -6.18, 19.65], [-1.0, -7.54, 20.04], [-4.95, -4.18, 20.54], [-1.75, -4.92, 20.92], [1.72, -7.18, 21.39], [-0.03, -7.93, 21.58], [-3.92, -4.42, 22.16], [2.38, -5.95, 22.69], [-0.82, -6.79, 22.83], [-6.6, -4.31, 23.72], [0.37, -4.46, 23.94], [1.15, -6.17, 24.28], [-0.34, -7.65, 24.45], [-4.0, -3.27, 25.13], [-4.34, -3.75, 44.34], [4.85, -6.1, 43.59], [0.42, -1.4, 43.49], [5.72, -3.75, 41.91], [1.25, -8.45, 41.6], [3.3, -6.1, 40.92], [-0.43, -1.39, 39.53], [4.97, -3.74, 38.96], [-5.54, -3.74, 38.48], [4.18, -6.1, 37.15], [1.15, -1.4, 36.67], [-0.93, -8.45, 36.13], [-4.66, -3.75, 34.7], [4.89, -6.1, 34.15], [0.44, -1.4, 33.67], [5.68, -3.74, 32.34], [1.23, -8.44, 31.86], [3.33, -6.06, 31.3], [-0.38, -1.38, 30.03], [4.93, -3.62, 29.39], [-5.37, -3.67, 28.86], [5.03, -5.94, 27.34], [0.77, -1.52, 27.11], [-0.16, -7.84, 26.74], [3.13, -3.75, 44.34], [-2.62, -6.1, 43.59], [0.42, -6.1, 43.49], [-1.75, -3.75, 41.91], [1.25, -3.75, 41.6], [-4.18, -6.1, 40.92], [-0.43, -6.09, 39.53], [-2.51, -3.74, 38.96], [1.94, -3.74, 38.48], [-3.3, -6.1, 37.15], [1.15, -6.1, 36.67], [-0.93, -3.75, 36.13], [2.81, -3.75, 34.7], [-2.59, -6.1, 34.15], [0.44, -6.1, 33.67], [-1.8, -3.74, 32.34], [1.23, -3.74, 31.86], [-4.16, -6.11, 31.29], [-0.46, -6.14, 30.02], [-2.49, -3.89, 29.36], [1.86, -3.87, 28.85], [-3.63, -6.33, 27.34], [2.13, -5.98, 26.69], [-1.1, -4.14, 26.54]], "largest_force_eV_per_A": 0.056}, "run_times": ["structure search with the learned potential PET-MAD and D3 (183 atoms): 407 s on 16 vCPUs (AMD EPYC).", "r²SCAN+rVV10 potentials and edges of a bulk crystal in our DFT code, 2 runs (10 to 12 atoms): 4 to 5 s each on 16 vCPUs (AMD EPYC).", "HSE06 band edges of a bulk crystal in our DFT code, 2 runs (10 to 12 atoms): 7 s each on 16 vCPUs (AMD EPYC).", "r²SCAN+rVV10 relaxation of a slab in our DFT code, 3 runs (48 to 183 atoms): 17 to 365 s each on 16 vCPUs (AMD EPYC).", "r²SCAN+rVV10 single point of a slab in our DFT code (183 atoms): 142 s on 60 vCPUs (Intel Xeon).", "r²SCAN+rVV10 single point of a slab in our DFT code, 2 runs (48 to 135 atoms): 58 to 117 s each on 16 vCPUs (AMD EPYC, Intel Xeon)."]}